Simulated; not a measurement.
{"material": "Pmc2₁ AlInN₂(100) [wurtzite (11-20)] on Pnma LaYO₃(110)", "family": "junctions of semiconductors and insulators", "design": {"substrate": "LaYO3", "film": "AlInN2", "fit": 1}, "method": "One abrupt interface between two stoichiometric slabs in vacuum, at 0 K, with the film strained to the substrate. Indices are on the axes of each space group's standard setting. Each crystal was relaxed beforehand in r²SCAN+rVV10 in VASP. The learned potential PET-MAD ranked its faces and endings, and with D3 chose the arrangement, and but for magnetic metals and some other magnets set the film's thinning and inner displacements and each slab's far face, which DFT holds as they are. r²SCAN+rVV10 in our DFT code (PAW, 480 eV, dipole correction) relaxed up to 6 Å on each side of the interface, and the same atoms of each slab alone, for up to three pairs of endings. The values are those of the pair with the highest work of separation less the cost of its two cuts, which is the potential's less what the bare slabs gain in DFT. Band edges are those of the unstrained bulk crystals in HSE06, plus any spin–orbit shift from r²SCAN in VASP, lined up by the atoms' potentials in each slab's middle, and followed to the interface along any field there.", "check_against_measurements": {"summary": "The valence offsets were compared with published measurements on 103 pairs, whatever face was measured, and the conduction offsets on 40, many of them derived from measured gaps. They were 0.91 and 0.93 eV off (root mean square). Half of the valence offsets were within 0.38 eV, but 19 missed by over 1 eV, and the worst by 3.9 eV. Sorted afterwards, those with a face that is said to be made neutral by a partly filled plane, or with a warning of a field, did no better than predicting no change, and those with a gap of over 6 eV were about 1.2 eV off. The work and the dipole are unchecked. About a fifth of the library was added after this comparison: most of its magnets, ordered alloys and semimetals, every crystal of over 24 atoms, and those with Pr, Nd or a noble gas.", "properties": {"valence offset": {"bar": "missed, with a mean error in a change of 0.92 eV, against a bar of 0.35 and 1.76 for predicting no change", "least_change_taken_as_resolved": "0.95 eV"}, "conduction offset": {"bar": "missed, with a mean error in a change of 0.70 eV, against a bar of 0.35 and 1.42 for predicting no change", "least_change_taken_as_resolved": "0.95 eV"}}}, "warnings": ["Under this face, AlInN₂'s ordered cell has planes with unlike shares of In and Al, where a random alloy's are alike. So its bare levels and the values belong to this ordering and ending, and needn't be the alloy's.", "AlInN₂ is a small ordered cell, which stands for a crystal whose mixed atoms are usually disordered. Its gap and band edges may differ from a random one's by a few tenths of an eV.", "Nothing tests how far the two crystals would react in time, or whether this interface could be grown. Other faces, endings or oxygen contents can give very different values."], "caution": "Some of these results are doubtful; see the notes after them.", "substrate": {"formula": "LaYO3", "space_group": "Pnma", "lattice_lengths_A": [6.075, 8.487, 5.868], "face": "(110)", "cells_in_the_ending": 1, "outer_planes_before_relaxing": "La, O₂ at 0.4 Å, O at 0.9 Å, Y₂ at 1.5 Å (the cut goes through a plane of LaO₃, and leaves it partly filled, with O₂)", "on_the_relaxed_bare_face": "each element's outermost atom lies at a depth of 0.0 Å for La, 0.2 Å for O and 1.3 Å for Y", "hse06_gap_eV": 6.36, "r2scan_rvv10_gap_without_spin_orbit_coupling_eV": 4.99, "spin_orbit_coupling_included": true, "bare_ionisation_energy_eV": 5.27, "bare_electron_affinity_eV": -1.08}, "film": {"formula": "AlInN2", "space_group": "Pmc2_1", "lattice_lengths_A": [3.288, 5.762, 5.368], "face": "(100)", "cells_in_the_ending": 1, "outer_planes_before_relaxing": "Al₂N₂, In₂N₂ at 1.6 Å", "on_the_relaxed_bare_face": "each element's outermost atom lies at a depth of 0.0 Å for N, 0.3 Å for Al and 1.6 Å for In", "note": "The lattice lengths are the unstrained crystal's, and the bare levels the strained film's.", "hse06_gap_eV": 2.51, "r2scan_rvv10_gap_without_spin_orbit_coupling_eV": 1.75, "spin_orbit_coupling_included": true, "bare_ionisation_energy_eV": 6.83, "bare_electron_affinity_eV": 4.32}, "fit": "2 cells of AlInN₂(100) on 1 of LaYO₃(110), with [010] along [001], in 61.2 Å² and 176 atoms; the film is strained by +1.8% and −2.8% in the plane and +0.3% along its normal", "values": {"valence_offset_eV": 1.26, "conduction_offset_eV": -2.58, "work_of_separation_J_per_m2": 2.43, "shortest_distance_across_A": 1.77, "interface_dipole_eV": 2.82, "alignment": "straddling (type I), with the lower conduction edge in AlInN₂ and the higher valence edge in AlInN₂"}, "standard_errors": {}, "definitions": {"valence_offset_eV": "The film's valence edge less the substrate's.", "conduction_offset_eV": "The film's conduction edge less the substrate's.", "work_of_separation_J_per_m2": "The energy to part the interface into two relaxed slabs, with the film still strained.", "shortest_distance_across_A": "The shortest distance between an atom of the substrate and one of the film.", "interface_dipole_eV": "How far joining raises the film's levels against the substrate's, from where a common vacuum level puts them."}, "search": ["the learned potential PET-MAD, with D3's dispersion, relaxed 64 placings of 2 pairs of endings, and has a work of separation of 2.51 J/m² for this one", "LaYO₃ ends, before relaxing and in one cell of its face, in La, O₂ at 0.4 Å, O at 0.9 Å, Y₂ at 1.5 Å (the cut goes through a plane of LaO₃, and leaves it partly filled, with O₂)", "AlInN₂ ends, before relaxing and in one cell of its face, in Al₂N₂, In₂N₂ at 1.6 Å", "AlInN₂'s indices are on its ordered cell's axes, and its (100) is the (11-20) face of its parent wurtzite"], "other_endings": ["in the same DFT with AlInN₂ ending in In₂N₂, Al₂N₂ at 1.6 Å, which ranks 0.69 J/m² behind: valence offset +1.28 eV, conduction offset −2.56 eV, dipole +1.63 eV and work of separation 1.74 J/m², with a bare ionisation energy of 5.62 eV for AlInN₂ and In–O nearest across (its joined cell's furthest atom, of Y, moved 1.23 Å; less sure, for a rearranged joined cell)"], "bonding": "shortest distance across 1.77 Å (Al–O, the film's atom first); contacts within 1.17 times their covalent radii and 0.7 Å of both atoms' shortest: Al–O 4.9 per nm² at 1.77–1.82 Å, N–La 1.6 per nm² at 2.30 Å, N–Y 4.9 per nm² at 2.32–2.81 Å, Al–Y 1.6 per nm² at 3.07 Å", "structure": {"cell_A": [[5.868, 0.0, 0.0], [0.0, 10.437, 0.0], [0.0, 0.0, 53.76]], "symbols": "La O O O Y Y O O La O O La O O Y Y O O La O O La O O Y Y O O La O O La O O Y Y O O La O O La O O Y Y O O La O O La O O Y Y O O La O O La O O Y Y O O La O O La O O Y Y O O O La In In N N Al Al N N In In N N Al Al N N In In N N Al Al N N In In N N Al Al N N In In N N Al Al N N In In N N Al Al N N In In N N Al Al N N In In N N Al Al N N In In N N Al Al N N In In N N Al Al N N In In N N Al Al N N In In N N Al Al N N", "substrate_atoms": 80, "positions_from_the_learned_potential_A": [[0.0, 0.41, 7.41], [0.98, 8.81, 7.73], [3.73, 0.08, 7.81], [5.11, 2.58, 8.09], [3.12, 2.03, 8.78], [0.06, 7.21, 8.82], [1.22, 0.8, 9.33], [2.2, 3.8, 9.67], [2.73, 9.2, 9.57], [4.95, 5.61, 9.98], [1.75, 7.03, 10.05], [0.0, 3.44, 10.14], [5.05, 8.65, 10.15], [4.03, 1.31, 10.57], [5.86, 0.15, 11.2], [2.99, 5.4, 11.04], [1.8, 9.46, 11.76], [0.74, 2.08, 12.11], [0.1, 7.22, 12.16], [4.04, 3.84, 12.33], [1.2, 5.17, 12.47], [3.01, 1.76, 12.65], [3.7, 6.89, 12.67], [4.74, 10.0, 12.99], [2.93, 8.84, 13.61], [0.0, 3.62, 13.61], [1.13, 7.68, 14.22], [2.17, 0.34, 14.55], [2.84, 5.52, 14.6], [4.74, 2.06, 14.78], [1.81, 3.41, 14.91], [5.77, 10.39, 15.09], [5.1, 5.13, 15.14], [4.06, 8.23, 15.46], [0.0, 7.07, 16.08], [2.93, 1.85, 16.08], [1.81, 5.91, 16.69], [0.76, 9.01, 17.02], [0.09, 3.75, 17.07], [4.06, 0.29, 17.25], [1.13, 1.64, 17.38], [3.03, 8.62, 17.56], [3.7, 3.37, 17.61], [4.74, 6.47, 17.93], [2.93, 5.3, 18.55], [0.0, 0.08, 18.55], [1.13, 4.14, 19.16], [2.17, 7.24, 19.49], [2.84, 1.99, 19.54], [4.74, 8.96, 19.72], [1.81, 10.31, 19.85], [5.77, 6.85, 20.03], [5.1, 1.6, 20.08], [4.06, 4.7, 20.4], [0.0, 3.54, 21.02], [2.93, 8.75, 21.02], [1.72, 2.22, 21.56], [0.8, 5.48, 22.02], [0.14, 0.23, 22.03], [4.19, 7.23, 22.15], [1.17, 8.62, 22.4], [3.07, 5.2, 22.64], [3.73, 10.28, 22.45], [4.76, 3.04, 22.88], [3.01, 1.8, 23.26], [0.07, 7.03, 23.6], [1.27, 0.59, 24.23], [2.12, 3.5, 24.36], [2.86, 9.12, 24.44], [4.72, 5.43, 24.62], [2.08, 6.86, 24.62], [5.8, 3.42, 24.97], [4.99, 8.44, 25.09], [4.2, 1.05, 25.05], [5.82, 10.24, 26.05], [3.34, 6.09, 26.21], [2.19, 9.9, 26.81], [0.24, 1.95, 26.95], [2.39, 4.39, 27.04], [2.57, 1.97, 26.48], [0.36, 9.36, 46.32], [2.24, 6.75, 46.33], [0.22, 7.29, 46.35], [2.38, 4.68, 46.35], [5.18, 6.79, 44.79], [3.29, 9.4, 44.78], [5.01, 4.93, 44.8], [3.46, 7.54, 44.8], [0.28, 9.42, 43.12], [2.32, 6.8, 43.13], [0.19, 7.25, 43.12], [2.41, 4.63, 43.11], [5.17, 6.78, 41.48], [3.3, 9.37, 41.48], [5.02, 4.92, 41.48], [3.44, 7.5, 41.48], [0.29, 9.43, 39.83], [2.32, 6.78, 39.83], [0.2, 7.26, 39.83], [2.42, 4.62, 39.83], [5.17, 6.78, 38.18], [3.3, 9.37, 38.18], [5.02, 4.92, 38.18], [3.44, 7.5, 38.18], [0.29, 9.43, 36.53], [2.32, 6.78, 36.53], [0.2, 7.26, 36.53], [2.42, 4.62, 36.53], [5.17, 6.78, 34.88], [3.3, 9.37, 34.88], [5.02, 4.92, 34.88], [3.44, 7.5, 34.88], [0.29, 9.43, 33.23], [2.32, 6.78, 33.23], [0.2, 7.26, 33.23], [2.42, 4.62, 33.23], [5.16, 6.76, 31.64], [3.29, 9.36, 31.58], [5.05, 4.9, 31.53], [3.43, 7.49, 31.55], [0.22, 9.47, 29.83], [2.26, 6.85, 29.87], [0.18, 7.32, 30.02], [2.38, 4.7, 30.04], [4.95, 6.72, 28.71], [3.21, 9.37, 28.22], [4.98, 5.02, 28.16], [3.41, 7.51, 28.12], [0.36, 4.14, 46.32], [2.24, 1.53, 46.33], [0.22, 2.07, 46.35], [2.38, 9.9, 46.35], [5.18, 1.57, 44.79], [3.29, 4.18, 44.78], [5.01, 10.15, 44.8], [3.46, 2.32, 44.8], [0.28, 4.2, 43.12], [2.32, 1.59, 43.13], [0.19, 2.03, 43.12], [2.41, 9.85, 43.11], [5.17, 1.56, 41.48], [3.3, 4.15, 41.48], [5.02, 10.14, 41.48], [3.44, 2.28, 41.48], [0.29, 4.21, 39.83], [2.32, 1.57, 39.83], [0.2, 2.04, 39.83], [2.42, 9.84, 39.83], [5.17, 1.56, 38.18], [3.3, 4.15, 38.18], [5.02, 10.14, 38.18], [3.44, 2.28, 38.18], [0.29, 4.21, 36.53], [2.32, 1.57, 36.53], [0.2, 2.04, 36.53], [2.42, 9.84, 36.53], [5.17, 1.56, 34.88], [3.3, 4.15, 34.88], [5.02, 10.14, 34.88], [3.44, 2.28, 34.88], [0.29, 4.21, 33.23], [2.32, 1.57, 33.23], [0.2, 2.04, 33.23], [2.42, 9.84, 33.23], [5.18, 1.56, 31.62], [3.31, 4.17, 31.62], [5.01, 10.13, 31.56], [3.47, 2.3, 31.62], [0.3, 4.19, 29.79], [2.36, 1.52, 30.0], [0.27, 2.02, 30.02], [2.37, 9.79, 29.92], [5.21, 1.55, 28.46], [3.35, 4.17, 28.53], [4.93, 10.15, 28.17], [3.58, 2.35, 28.5]], "relaxed_positions_A": [[0.0, 0.41, 7.41], [0.98, 8.81, 7.73], [3.73, 0.08, 7.81], [5.11, 2.58, 8.09], [3.12, 2.03, 8.78], [0.06, 7.21, 8.82], [1.22, 0.8, 9.33], [2.2, 3.8, 9.67], [2.73, 9.2, 9.57], [4.95, 5.61, 9.98], [1.75, 7.03, 10.05], [0.0, 3.44, 10.14], [5.05, 8.65, 10.15], [4.03, 1.31, 10.57], [5.86, 0.15, 11.2], [2.99, 5.4, 11.04], [1.8, 9.46, 11.76], [0.74, 2.08, 12.11], [0.1, 7.22, 12.16], [4.04, 3.84, 12.33], [1.2, 5.17, 12.47], [3.01, 1.76, 12.65], [3.7, 6.89, 12.67], [4.74, 10.0, 12.99], [2.93, 8.84, 13.61], [0.0, 3.62, 13.61], [1.13, 7.68, 14.22], [2.17, 0.34, 14.55], [2.84, 5.52, 14.6], [4.74, 2.06, 14.78], [1.81, 3.41, 14.91], [5.77, 10.39, 15.09], [5.1, 5.13, 15.14], [4.06, 8.23, 15.46], [0.0, 7.07, 16.08], [2.93, 1.85, 16.08], [1.81, 5.91, 16.69], [0.76, 9.01, 17.02], [0.09, 3.75, 17.07], [4.06, 0.29, 17.25], [1.13, 1.64, 17.38], [3.03, 8.62, 17.56], [3.7, 3.37, 17.61], [4.74, 6.47, 17.93], [2.93, 5.3, 18.55], [0.0, 0.08, 18.55], [1.13, 4.14, 19.16], [2.17, 7.24, 19.49], [2.84, 1.99, 19.54], [4.74, 8.96, 19.72], [1.81, 10.31, 19.85], [5.77, 6.85, 20.03], [5.1, 1.6, 20.08], [4.06, 4.7, 20.4], [0.0, 3.54, 21.02], [2.93, 8.75, 21.02], [1.73, 2.26, 21.58], [0.79, 5.47, 22.05], [0.14, 0.23, 22.02], [4.17, 7.24, 22.19], [1.16, 8.61, 22.39], [3.07, 5.19, 22.63], [3.72, 10.28, 22.44], [4.78, 2.99, 22.87], [3.0, 1.79, 23.27], [0.06, 7.02, 23.62], [1.27, 0.61, 24.25], [2.17, 3.5, 24.4], [2.88, 9.11, 24.43], [4.72, 5.4, 24.64], [2.07, 6.86, 24.62], [5.81, 3.4, 24.93], [4.99, 8.44, 25.1], [4.2, 1.02, 25.06], [5.83, 10.24, 26.05], [3.31, 6.07, 26.2], [2.18, 9.9, 26.83], [0.25, 1.95, 26.96], [2.39, 4.39, 27.09], [2.58, 1.96, 26.5], [0.37, 9.34, 46.36], [2.25, 6.73, 46.36], [0.23, 7.28, 46.38], [2.39, 4.67, 46.38], [5.19, 6.78, 44.82], [3.29, 9.39, 44.81], [5.01, 4.91, 44.83], [3.47, 7.52, 44.83], [0.29, 9.41, 43.15], [2.33, 6.79, 43.16], [0.2, 7.24, 43.15], [2.42, 4.62, 43.14], [5.18, 6.77, 41.51], [3.31, 9.35, 41.51], [5.03, 4.9, 41.51], [3.45, 7.49, 41.51], [0.3, 9.41, 39.86], [2.33, 6.77, 39.86], [0.2, 7.25, 39.86], [2.42, 4.6, 39.86], [5.18, 6.77, 38.21], [3.31, 9.35, 38.21], [5.03, 4.9, 38.21], [3.45, 7.49, 38.21], [0.3, 9.41, 36.56], [2.33, 6.77, 36.56], [0.2, 7.25, 36.56], [2.42, 4.6, 36.56], [5.18, 6.77, 34.91], [3.31, 9.35, 34.91], [5.03, 4.9, 34.91], [3.45, 7.49, 34.91], [0.3, 9.41, 33.26], [2.33, 6.77, 33.26], [0.2, 7.25, 33.26], [2.42, 4.6, 33.26], [5.17, 6.75, 31.67], [3.3, 9.35, 31.6], [5.06, 4.88, 31.56], [3.44, 7.48, 31.58], [0.23, 9.47, 29.85], [2.27, 6.84, 29.89], [0.18, 7.31, 30.04], [2.39, 4.69, 30.08], [4.95, 6.73, 28.72], [3.21, 9.36, 28.24], [4.98, 5.02, 28.21], [3.41, 7.5, 28.13], [0.37, 4.12, 46.36], [2.25, 1.52, 46.36], [0.23, 2.06, 46.38], [2.39, 9.89, 46.38], [5.19, 1.56, 44.82], [3.29, 4.17, 44.81], [5.01, 10.13, 44.83], [3.47, 2.3, 44.83], [0.29, 4.19, 43.15], [2.33, 1.57, 43.16], [0.2, 2.02, 43.15], [2.42, 9.84, 43.14], [5.18, 1.55, 41.51], [3.31, 4.13, 41.51], [5.03, 10.12, 41.51], [3.45, 2.27, 41.51], [0.3, 4.19, 39.86], [2.33, 1.55, 39.86], [0.2, 2.03, 39.86], [2.42, 9.82, 39.86], [5.18, 1.55, 38.21], [3.31, 4.13, 38.21], [5.03, 10.12, 38.21], [3.45, 2.27, 38.21], [0.3, 4.19, 36.56], [2.33, 1.55, 36.56], [0.2, 2.03, 36.56], [2.42, 9.82, 36.56], [5.18, 1.55, 34.91], [3.31, 4.13, 34.91], [5.03, 10.12, 34.91], [3.45, 2.27, 34.91], [0.3, 4.19, 33.26], [2.33, 1.55, 33.26], [0.2, 2.03, 33.26], [2.42, 9.82, 33.26], [5.19, 1.55, 31.65], [3.32, 4.16, 31.65], [5.02, 10.11, 31.59], [3.48, 2.29, 31.65], [0.31, 4.18, 29.81], [2.37, 1.51, 30.01], [0.28, 2.0, 30.04], [2.38, 9.78, 29.95], [5.22, 1.55, 28.47], [3.35, 4.17, 28.56], [4.92, 10.15, 28.18], [3.6, 2.36, 28.53]], "largest_force_eV_per_A": 0.036}, "notes_on_the_results": {"warnings": ["LaYO₃'s bare levels, and so the dipole, are those of its partly filled plane, and may be far from a real surface's. So may the line-up, where the crystals hardly bond.", "The joined cell has rearranged, moving an atom of O in LaYO₃ by 1.8 Å, and another search could end elsewhere."]}, "run_times": ["structure search with the learned potential PET-MAD and D3 (176 atoms): 483 s on 16 vCPUs (Intel Xeon).", "r²SCAN+rVV10 potentials and edges of a bulk crystal in our DFT code, 2 runs (8 to 20 atoms): 5 to 8 s each on 16 vCPUs (AMD EPYC).", "HSE06 band edges of a bulk crystal in our DFT code (20 atoms): 29 s on 60 vCPUs (AMD EPYC).", "HSE06 band edges of a bulk crystal in our DFT code (8 atoms): 9 s on 16 vCPUs (AMD EPYC).", "r²SCAN+rVV10 relaxation of a slab in our DFT code, 5 runs (80 to 176 atoms): 81 to 888 s each on 16 vCPUs (Intel Xeon).", "r²SCAN+rVV10 single point of a slab in our DFT code, 5 runs (80 to 176 atoms): 33 to 243 s each on 16 vCPUs (AMD EPYC, Intel Xeon)."]}